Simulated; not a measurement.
{"series": "Adsorption of TiCl4 on fluorinated crystalline oxides", "what_changes": "the oxide", "about": "These values are gathered from the members' own records, and the series may have further members that aren't given here. A pair of members is compared in the methods that have both. The methods disagree on it if two put it in opposite orders, each by more than any stated margin, and it's otherwise too close to tell if one is within that margin. Signs are counted likewise. A percentage is null where the mean size is within the margin. Agreement between methods doesn't show that they're right.", "quantities": [{"quantity": "adsorption energy, in eV", "methods_and_checks": ["Plane-wave PAW DFT, with one adsorbate in a periodic slab's cell. A learned potential proposed the poses, r²SCAN+rVV10 relaxed the best, and the other functionals took its lowest structure, which they relaxed again on metals and left as it was elsewhere, so another form may be lower in them. Each value is for the lowest structure found in which the adsorbate stays whole, counted from the clean slab and the free adsorbate, and is negative for binding. A member that reacted in every start, or in effect in its lowest structure, is missing. Reactions weren't searched for and no barrier was calculated, so a member with no remark on a lower product may be only metastable too. Members can also differ in their cell, as each one's coverage shows, and unlike surfaces in their slab's thickness and in how fully they're ended."], "members": [{"member": "fluorinated MgO(111), with 13.1 bridging F per nm²", "note": "1.1 per nm²; no bond to the surface; its class is unchecked against measurements", "r²SCAN+rVV10": -0.35, "rev-vdW-DF2": -0.29, "RPBE-D3": -0.44, "HSE06-D3": -0.61, "ωB97M-V": -0.37}, {"member": "fluorinated α-Al₂O₃(0001), with 15.3 bridging F per nm²", "note": "0.7 per nm²; no bond to the surface; its class is unchecked against measurements", "r²SCAN+rVV10": -0.34, "rev-vdW-DF2": -0.29, "RPBE-D3": -0.37, "HSE06-D3": -0.51, "ωB97M-V": -0.37}, {"member": "fluorinated anatase TiO₂(101), with 5.2 terminal F and 5.2 bridging F per nm²", "note": "0.9 per nm²; no bond to the surface; its class is unchecked against measurements", "r²SCAN+rVV10": -0.39, "rev-vdW-DF2": -0.29, "RPBE-D3": -0.39, "HSE06-D3": -0.55, "ωB97M-V": -0.4}, {"member": "fluorinated wurtzite ZnO(10-10), with 11.9 F per nm²", "note": "0.7 per nm²; Ti bonded to the surface's O at 1.91 Å, with 1 Ti–Cl bond much stretched, with 1 Zn–O and 2 Zn–F bonds of the slab opened; counted from a metastable form of the clean slab; the search also met a lower product of a reaction, at -2.28 eV in r²SCAN+rVV10; its class is unchecked against measurements; its own record has a doubt", "r²SCAN+rVV10": -1.93, "rev-vdW-DF2": -1.03, "RPBE-D3": -0.45, "HSE06-D3": -1.63, "ωB97M-V": -1.83}, {"member": "fluorinated β-Ga₂O₃(010), with 2.9 terminal F and 8.7 bridging F per nm²", "note": "0.7 per nm²; Ti bonded to the surface's F at 2.00 Å; counted from a metastable form of the clean slab; its class is unchecked against measurements", "r²SCAN+rVV10": -1.5, "rev-vdW-DF2": -1.15, "RPBE-D3": -0.86, "HSE06-D3": -1.47, "ωB97M-V": -1.44}, {"member": "fluorinated rutile GeO₂(110), with 5.6 terminal F and 5.6 bridging F per nm²", "note": "0.9 per nm²; no bond to the surface; its class is unchecked against measurements", "r²SCAN+rVV10": -0.4, "rev-vdW-DF2": -0.3, "RPBE-D3": -0.33, "HSE06-D3": -0.48, "ωB97M-V": -0.42}, {"member": "fluorinated bixbyite Y₂O₃(111), with 3.1 bridging F per nm²", "note": "0.5 per nm²; Ti bonded to the surface's O at 1.78 Å, with 2 Ti–Cl bonds much stretched, with 2 Y–O bonds of the slab opened; its class is unchecked against measurements; its own record has a doubt", "r²SCAN+rVV10": -2.84, "rev-vdW-DF2": -2.26, "RPBE-D3": -1.9, "HSE06-D3": -3.08, "ωB97M-V": -2.96}, {"member": "fluorinated monoclinic ZrO₂(-111), with 18.0 F per nm²", "note": "0.8 per nm²; Cl bonded to the surface's Zr at 2.48 Å, with 1 Ti–Cl bond much stretched, with 3 Zr–F bonds of the slab opened; counted from a metastable form of the clean slab; its class is unchecked against measurements; its own record has a doubt", "r²SCAN+rVV10": -0.97, "rev-vdW-DF2": -0.66, "RPBE-D3": -0.39, "HSE06-D3": -1.21, "ωB97M-V": -1.04}, {"member": "fluorinated bixbyite In₂O₃(111), with 3.4 bridging F per nm²", "note": "0.6 per nm²; Ti bonded to the surface's O at 1.93 Å, with 2 In–O and 3 In–F bonds of the slab opened; its class is unchecked against measurements", "r²SCAN+rVV10": -2.18, "rev-vdW-DF2": -1.55, "RPBE-D3": -1.3, "HSE06-D3": -2.39, "ωB97M-V": -2.21}, {"member": "fluorinated rutile SnO₂(110), with 4.7 terminal F and 4.7 bridging F per nm²", "note": "0.8 per nm²; Ti bonded to the surface's F at 2.29 Å; its class is unchecked against measurements; its own record has a doubt", "r²SCAN+rVV10": -0.56, "rev-vdW-DF2": -0.31, "RPBE-D3": -0.14, "HSE06-D3": -0.55}, {"member": "fluorinated hexagonal La₂O₃(0001), with 15.0 F per nm²", "note": "0.8 per nm²; Ti bonded to the surface's F at 1.87 Å, with 3 La–F bonds of the slab opened; counted from a metastable form of the clean slab; its class is unchecked against measurements", "r²SCAN+rVV10": -1.45, "rev-vdW-DF2": -0.89, "RPBE-D3": -0.47, "HSE06-D3": -1.45, "ωB97M-V": -1.52}, {"member": "fluorinated monoclinic HfO₂(-111), with 18.3 F per nm²", "note": "0.8 per nm²; Cl bonded to the surface's Hf at 2.46 Å, with 1 Ti–Cl bond much stretched, with 3 Hf–F bonds of the slab opened; counted from a metastable form of the clean slab; its class is unchecked against measurements; its own record has a doubt", "r²SCAN+rVV10": -1.04, "rev-vdW-DF2": -0.67, "RPBE-D3": -0.37, "HSE06-D3": -1.23, "ωB97M-V": -1.1}], "agreement": {"margin": 0.05, "all methods": {"on_each_member's_sign": {"agree": 12, "disagree": 0}, "on_each_pair's_order": {"agree": 43, "disagree": 7, "too_close_to_tell": 16}}, "rev-vdW-DF2 against r²SCAN+rVV10": {"on_each_member's_sign": {"agree": 12, "disagree": 0}, "on_each_pair's_order": {"agree": 53, "disagree": 1, "too_close_to_tell": 12}, "mean_difference": 0.355, "mean_absolute_difference_as_percent_of_the_mean_size": 30.5, "mean_absolute_difference_in_changes_between_members_as_percent_of_their_mean_size": 32.6}, "RPBE-D3 against r²SCAN+rVV10": {"on_each_member's_sign": {"agree": 12, "disagree": 0}, "on_each_pair's_order": {"agree": 43, "disagree": 6, "too_close_to_tell": 17}, "mean_difference": 0.545, "mean_absolute_difference_as_percent_of_the_mean_size": 48.6, "mean_absolute_difference_in_changes_between_members_as_percent_of_their_mean_size": 60.0}, "HSE06-D3 against r²SCAN+rVV10": {"on_each_member's_sign": {"agree": 12, "disagree": 0}, "on_each_pair's_order": {"agree": 55, "disagree": 1, "too_close_to_tell": 10}, "mean_difference": -0.101, "mean_absolute_difference_as_percent_of_the_mean_size": 13.5, "mean_absolute_difference_in_changes_between_members_as_percent_of_their_mean_size": 18.6}, "ωB97M-V against r²SCAN+rVV10": {"on_each_member's_sign": {"agree": 11, "disagree": 0}, "on_each_pair's_order": {"agree": 48, "disagree": 0, "too_close_to_tell": 7}, "mean_difference": -0.0245, "mean_absolute_difference_as_percent_of_the_mean_size": 4.4, "mean_absolute_difference_in_changes_between_members_as_percent_of_their_mean_size": 7.0}}}]}